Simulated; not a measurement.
{"property": "nucleation of a metal on a surface: a small cluster, flat against heaped", "metal": "Nb", "atoms": 6, "substrate": "Ti(0001)", "series": ["Nb clusters on Ti(0001), by the number of atoms", "Clusters of 6 atoms on Ti(0001), by the metal", "Clusters of 6 Nb atoms, by the substrate"], "slab": "The slab was cut from the bulk crystal, and its lowest 32 atoms are held. Its cell has 64 atoms.", "method": "Plane-wave PAW DFT, with a dipole correction, a 3×3 k-mesh and 0.15 eV of Gaussian smearing, from which the energies are extrapolated to none. PBEsol (cutoff 420 eV) chose the structures. r²SCAN+rVV10 (450 eV) and RPBE (420 eV) relaxed those again wherever they give a value, with no wider search. Each of these has its own lattice constant, with r²SCAN+rVV10's c/a. In the DFT code each final energy had a search for lower electronic states with collinear spins, which doesn't try every magnetic order. There is no spin–orbit, zero-point or thermal term, and no vibrations were calculated. The free atom is in each method's lowest state, which needn't be the real atom's.", "search": "The learned potentials PET-MAD-S v1.6.0 and PET-OMat-S v1.0.0 (with D3) relaxed 200 random, grown and altered starts, and any that split or came within 4.3 Å of its periodic image was dropped. PBEsol at 420 eV on a 2×2 k-mesh shifted off Γ began to relax 14 of their low structures, and went on with 5, of which 3 had the full settings. A potential also chose some of the relaxations' steps, but every structure here ends on DFT's own forces (at most 0.06 eV/Å, or 0.08 in the other relaxed methods).", "definitions": "A cluster is heaped if an atom sits on top of others, or stands over 1.2 Å above one and clearly further from the slab, so an upright one counts. Any other is called flat, and can be tilted, puckered or even three-dimensional. Either may be a saddle. One under which a bond of the slab has parted counts apart, as reacted. Reactions, alloying and defects weren't searched for. But for their difference, the energies are of the lower of flat and heaped, and a positive binding is a gain.", "known_errors": "This method missed our own marks against measurements. In r²SCAN+rVV10, dimers' binding on metals had a median error of 47% (0.09 eV; always guessing the measured median gives 34%), too strong in 6 of 14, with the right sign in 10 of 11 changes over 0.1 eV. Lone atoms' binding, nearly all on metals, had a median error of 26% (0.53 eV; always guessing the measured median gives 15%), too strong in 21 of 26, with the right sign in 48 of 62 changes over 0.1 eV. Whether the flat cluster of six is the lower gave the observed wetting in 50 of 59 pairs, and wrongly said 'wets' in 9 and 'does not wet' in 0, while guessing that metals alone are wetted gets 50. No nitride, silica or passivated face was among these. A search of twice the effort from another seed, on 25 random pairs of this sort, ended over 0.1 eV lower for 8 of 129 structures and as much higher for 1 (by at most 1.2 eV, or 11% of that one's binding against free atoms). It found 6 forms that the first hadn't, and missed 3. With a denser mesh (and a metal one layer thicker) or a wider sheet, the binding per atom of 12 clusters of four against free atoms moved by at most 0.09 eV (2%). Heaped less flat moved by at most 0.11 eV (10% of its mean size), but for one case whose new search missed the lowest heap, by 2.0 eV.", "doubts": ["Some of these results are doubtful; see the notes after them."], "energies_eV": {"heaped less flat, for the whole cluster (positive if flat is lower)": {"PBEsol": -0.13, "r²SCAN+rVV10": -0.31, "RPBE": -0.23}, "binding per atom, against lone adatoms": {"PBEsol": 0.95, "r²SCAN+rVV10": 0.75, "RPBE": 0.84}, "binding of the last atom, against a lone adatom": {"PBEsol": 1.14, "r²SCAN+rVV10": 1.05, "RPBE": 1.08}, "energy per atom over the bulk metal": {"PBEsol": 0.64, "r²SCAN+rVV10": 0.82, "RPBE": 0.58}, "binding per atom, against free atoms": {"PBEsol": 7.06, "r²SCAN+rVV10": 5.94, "RPBE": 5.8}, "binding against two clusters, of 4 and 2 atoms": {"PBEsol": 1.15, "r²SCAN+rVV10": 1.05, "RPBE": 0.96}, "binding against two clusters, of 3 and 3 atoms": {"PBEsol": 0.79, "r²SCAN+rVV10": 1.01, "RPBE": 0.76}}, "agreement_on_the_sign": {"heaped less flat, for the whole cluster (positive if flat is lower)": "all 3 methods agree", "binding per atom, against lone adatoms": "all 3 methods agree"}, "structures_in_PBEsol": {"surface_cell_ang": [[11.6, 0.0], [5.8, 10.05]], "flat": {"shape": "planar", "raised_atoms": 0, "distances_between_neighbours_ang": [2.45, 2.57, 2.68, 2.7, 2.72, 2.8, 2.8, 2.99], "each_atom's_nearest_in_the_slab_ang": ["Ti 2.55, Ti 2.70, Ti 2.91", "Ti 2.53, Ti 2.70", "Ti 2.66, Ti 2.88, Ti 3.01", "Ti 2.56, Ti 2.65, Ti 2.93", "Ti 2.65, Ti 2.79, Ti 2.88", "Ti 2.48, Ti 2.73"], "heights_over_the_clean_slab's_highest_atom_but_H_ang": [1.98, 2.07, 2.19, 2.01, 2.23, 1.97], "largest_move_of_a_slab_atom_but_H_ang": 0.4, "atoms'_Hirshfeld_moments_muB": [0.0, 0.0, 0.0, 0.0, 0.0, 0.0], "moment_of_the_cell_muB": 10.5, "work_function_eV": 3.68, "binding_within_the_cluster_lifted_off_and_frozen_eV": 20.57, "binding_of_that_frozen_cluster_to_the_slab_eV": 21.69, "distance_to_its_periodic_image_ang": 6.3, "atoms_from_its_middle_ang": ["Nb 2.68 -0.98 -0.10", "Nb -0.92 -2.27 -0.01", "Nb 0.25 0.18 0.12", "Nb 2.60 1.70 -0.06", "Nb -2.65 -0.54 0.16", "Nb -1.94 1.91 -0.11"], "nearest_slab_atoms_ang": ["Ti -2.49 2.98 -2.27", "Ti 0.66 -1.96 -1.95", "Ti 3.46 -2.15 -2.22", "Ti 3.30 2.92 -2.20", "Ti 1.85 0.42 -2.26", "Ti -3.88 0.52 -1.94", "Ti -1.14 0.28 -2.15", "Ti -2.54 -2.10 -2.15", "Ti 4.56 0.46 -1.85", "Ti 0.37 2.68 -1.76", "Ti -0.98 -4.42 -2.03"]}, "heaped": {"shape": "three-dimensional", "raised_atoms": 1, "distances_between_neighbours_ang": [2.58, 2.58, 2.64, 2.67, 2.7, 2.7, 2.7, 2.78, 2.82, 2.91], "each_atom's_nearest_in_the_slab_ang": ["Ti 2.63, Ti 2.67", "Ti 2.54, Ti 2.77", "Ti 2.47, Ti 2.75", "Ti 2.65, Ti 2.68", "Ti 2.98", "Ti 2.46, Ti 2.72"], "heights_over_the_clean_slab's_highest_atom_but_H_ang": [2.12, 2.2, 2.17, 2.1, 3.33, 1.93], "largest_move_of_a_slab_atom_but_H_ang": 0.46, "atoms'_Hirshfeld_moments_muB": [0.0, 0.0, 0.0, 0.0, 0.0, 0.0], "moment_of_the_cell_muB": 10.9, "work_function_eV": 3.59, "binding_within_the_cluster_lifted_off_and_frozen_eV": 22.99, "binding_of_that_frozen_cluster_to_the_slab_eV": 19.39, "distance_to_its_periodic_image_ang": 7.2, "atoms_from_its_middle_ang": ["Nb 2.10 -0.97 -0.19", "Nb 1.60 1.69 -0.11", "Nb -2.26 -0.55 -0.14", "Nb -0.23 -2.33 -0.21", "Nb -0.03 0.03 1.02", "Nb -1.18 2.14 -0.38"], "nearest_slab_atoms_ang": ["Ti -1.74 3.00 -2.62", "Ti -3.00 0.52 -2.23", "Ti 1.03 2.83 -2.30", "Ti 2.63 0.43 -2.35", "Ti -1.73 -2.04 -2.38", "Ti 1.26 -2.14 -2.43", "Ti -0.12 0.19 -1.95", "Ti -0.27 -4.59 -2.32", "Ti 4.13 -2.05 -2.29", "Ti -4.51 -1.90 -2.18"]}}, "lone_adatom": {"binding_against_the_free_atom_eV": {"PBEsol": 6.11, "r²SCAN+rVV10": 5.19, "RPBE": 4.96}, "in_PBEsol": {"each_atom's_nearest_in_the_slab_ang": ["Ti 2.27"], "heights_over_the_clean_slab's_highest_atom_but_H_ang": [1.71], "largest_move_of_a_slab_atom_but_H_ang": 0.43, "atoms'_Hirshfeld_moments_muB": [0.7], "moment_of_the_cell_muB": 15.3, "work_function_eV": 4.2}}, "free_atom's_unpaired_electrons": {"PBEsol": 5.0, "r²SCAN+rVV10": 5.0, "RPBE": 5.0}, "bulk_metal_cohesive_energy_eV": {"PBEsol": 7.7, "r²SCAN+rVV10": 6.76, "RPBE": 6.39}, "clean_slab_in_PBEsol": {"work_function_eV": 4.47}, "other_runs": "Those of the lone adatom, the clean slab and the other references are in this pair's record of two atoms, and each smaller cluster's in its own.", "notes_on_the_results": {"doubts": ["The program questioned the state or energy of the lone adatom in PBEsol (unconfirmed_state), the flat cluster of 5 in PBEsol (unconfirmed_state), the heaped cluster of 5 in PBEsol (unconfirmed_state), the flat cluster in PBEsol (unconfirmed_state), the heaped cluster in PBEsol (unconfirmed_state), the clean slab in PBEsol (unconfirmed_state) and the free atom in PBEsol (fractionally_occupied_shell).", "The clean slab is magnetic in PBEsol, r²SCAN+rVV10 and RPBE, which may be an artefact, and the energies there include whatever of that magnetism the metal quenches."]}, "run_times": ["search for a cluster's structures on the learned potential PET-MAD-S v1.6.0 (70 atoms): 765 s on 8 vCPUs (AMD EPYC).", "search for a cluster's structures on the learned potential PET-OMat-S v1.0.0 (70 atoms): 444 s on 8 vCPUs (AMD EPYC).", "PBEsol points of a first look at a cluster (first steps chosen on PET-MAD-S v1.6.0, corrected to them), in the DFT code, 7 runs (70 atoms): 20 to 24 s each on one H100.", "PBEsol points of a first look at a cluster (first steps chosen on PET-OMat-S v1.0.0, corrected to them), in the DFT code, 7 runs (70 atoms): 19 to 23 s each on one H100.", "PBEsol points that relax a cluster (first steps chosen on PET-MAD-S v1.6.0, corrected to them), in the DFT code, 2 runs (70 atoms): 29 s each on one H100.", "PBEsol points that relax a cluster (first steps chosen on PET-OMat-S v1.0.0, corrected to them), in the DFT code (70 atoms): 23 s on one H100.", "PBEsol points that relax a cluster, with the search for lower states (first steps chosen on PET-MAD-S v1.6.0, corrected to them), in the DFT code, 2 runs (70 atoms): 72 to 74 s each on one H100.", "PBEsol points that relax a cluster, with the search for lower states (first steps chosen on PET-OMat-S v1.0.0, corrected to them), in the DFT code (70 atoms): 66 s on one H100.", "r²SCAN+rVV10 points that relax a cluster, with the search for lower states (first steps chosen on PET-MAD-S v1.6.0, corrected to them), in the DFT code (70 atoms): 54 s on one H100.", "RPBE points that relax a cluster, with the search for lower states (first steps chosen on PET-MAD-S v1.6.0, corrected to them), in the DFT code (70 atoms): 41 s on one H100.", "PBEsol single points of a cluster lifted off its slab, with the search for lower states, in the DFT code, 2 runs (6 atoms): 12 to 13 s each on one H100.", "r²SCAN+rVV10 points that relax a cluster, with the search for lower states (first steps chosen on PET-OMat-S v1.0.0, corrected to them), in the DFT code (70 atoms): 62 s on one H100.", "RPBE points that relax a cluster, with the search for lower states (first steps chosen on PET-OMat-S v1.0.0, corrected to them), in the DFT code (70 atoms): 61 s on one H100."]}